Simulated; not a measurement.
{"formula": "Cs2KScAs2", "space_group": "Ibam", "property": "band gap", "method": {"name": "HSE06, without phonons or spin–orbit coupling, but for the values that name the coupling", "program": "dft", "known_error": "In our tests on 150 semiconductors to which it gave 1 to 4 eV, HSE06 missed the measured gap by 0.3 eV on average, and was up to about 1 eV too narrow in ionic ones."}, "structure": {"cell": {"a": 7.619, "b": 16.083, "c": 7.014}, "sites": [["Cs", "8j", 0.2665, 0.3176, 0], ["K", "4a", 0, 0, 0.25], ["Sc", "4b", 0.5, 0, 0.25], ["As", "8j", 0.1888, 0.5897, 0]], "relaxed_in": "r²SCAN+rVV10", "starting_structure": "a guess, made by putting other elements into another crystal's structure, and relaxing or resizing it with learned potentials"}, "values": {"band_gap_eV": 1.87, "gap_type": "direct", "valence_top_at": "Γ", "conduction_bottom_at": "Γ", "least_direct_gap_eV": 1.87, "band_gap_with_spin_orbit_eV": 1.87}, "ground_state": {"method": "r²SCAN+rVV10", "program": "dft", "energy_above_hull_meV_per_atom": 0, "band_gap_eV": 1.46, "magnetic_order": "none"}, "notes_on_the_results": {"notes": ["Spin–orbit coupling doesn't change the gap in r²SCAN on this structure, and so is taken not to change HSE06's."]}, "run_times": {"this_property": ["HSE06 single point with band energies (12 atoms, 32 k-points, bands at 3 k-points): 56 s on 16 vCPUs (Intel Xeon).", "r²SCAN single point, 2 runs (12 atoms): 12 s (24 k-points) and 23 s (96 k-points) on 4 vCPUs (Intel Xeon).", "r²SCAN single point with band energies, 2 runs (12 atoms, 24 k-points): 15 s (bands at 4 k-points) and 25 s (bands at 30 k-points) on 4 vCPUs (Intel Xeon).", "r²SCAN+SOC single point with band energies (12 atoms, 24 k-points, with a search for the band edges over many further k-points): 29 s on 16 vCPUs (Intel Xeon).", "Together these used 28 vCPU-minutes.", "Of these, the runs added for a study of the band edges with spin–orbit coupling (methods run: r²SCAN, r²SCAN+SOC) used 13 vCPU-minutes.", "A calculation may also rest on runs that weren't added for it."]}}